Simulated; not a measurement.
{"reaction": "Ru(C2H5)Cp(CO)2 + SiH4 → Ru(C2H5)(SiH3)(CO)2 + CpH", "what": "Silylation in the gas: the SiH3 of SiH4 takes the place of Cp on Ru, and that leaves with its H.", "abbreviations": {"CpH": "cyclopentadiene, C5H6", "Cp": "cyclopentadienyl, C5H5"}, "about": "One reaction of two uncharged molecules in the gas. The first is a precursor for atomic layer or chemical vapour deposition, a fragment of one or the product of its earlier exchanges, and the other a co-reactant, etchant, by-product or radical that it may meet. Such reactions run where doses overlap, and are only analogues of those on a surface. The reaction was listed by rule, so the same pair may react faster in another way, and its molecules may never have been made. Each is taken as a monomer, though some, such as BH3 and many of Al's, dimerise. Formulas show which atoms are joined, and no multiple bonds.", "method": {"program": "PySCF 2.15.1, in Gaussian basis sets with density fitting. Elements beyond Kr have scalar-relativistic core potentials, and lighter ones no relativity.", "search": "The learned potential OrbMol-v2 searched each molecule's shapes, conformers and spins. It sought the path from random guesses with the bonds half made, and by drawing the free molecules together, and followed each saddle down on both sides. Isomers of one complex are taken to interconvert freely.", "structures": "The lowest few forms of each molecule and the lowest path's saddles were relaxed in ωB97X-D3(BJ), in def2-TZVP with def2-SVP on C and H. So were that path's intermediates, and the reactants' complex and the deepest one where the potential binds them by over 34 kJ/mol, in one whole spin. That functional also gave the harmonic vibrations (by finite differences), the dipoles, the Mayer bond orders and the Hirshfeld charges, whose free atoms are spherical, spin-restricted Hartree–Fock ones. A structure that is marked as repeated is ωB97X-V's instead, as are its vibrations.", "energies": "Single points on those structures in def2-TZVPD, with no counterpoise correction. ωB97M-V is the main method, and each molecule has the spin that is lowest in it. Open shells are unrestricted, and so is a singlet saddle, pair's complex or molecule with a partly filled d shell, where ωB97X-D3(BJ) finds that lower. Those states were tested for stability only in that functional, from which the others start. The d⁰ molecules of Cr, Ru and Os were tested too, unless a doubt says otherwise, but are taken as open shells only where all four functionals prefer that by 8 kJ/mol or more, since exact exchange favours it. Other singlet molecules are restricted and untested. r²SCAN has no exact exchange, and usually puts barriers too low. Spin–orbit coupling is left out, but for the levels of free O, OH and halogen atoms, which are from separate first-order PBE0 runs in our DFT code.", "thermal_terms": "Ideal gases at 1 bar, of rigid rotors with unscaled harmonic vibrations, each in one conformer. The entropy of modes under about 100 cm⁻¹ is damped by Grimme's formula. All the methods share these terms.", "rates": "Transition-state theory from the free reactants over each saddle, with Eckart's tunnelling. That is in series with their meeting, as hard spheres 5 Å across, and with the products' parting, by detailed balance with such a meeting (or for a single product, with its falling apart at kT/h). They're forward rates, in the limit of high pressure, with any complex in a steady state. An error of 10 kJ/mol changes one eightfold at 300 °C. The shared entropies' error can be tenfold too, and isn't in the spread."}, "known_errors": ["Against measurements on small molecules, ωB97M-V missed three of our five marks. Its reaction enthalpies are off by 7 kJ/mol on average (8%) in 27 cases with no transition metal, which passed, and by 20 (24%) in 14 with one, which missed. Its 16 rates of abstraction are off threefold on average, which passed. Its 12 other rates are off twentyfold, and their changes between like cases by 106%, which missed. The worst are its only two of transition metals: Ti(NMe2)4 with NH3 is ten million times too slow, for no known reason, and Fe(CO)4 with H2, which changes spin, 20,000 times too fast. Its 20 activation energies are off by 7 kJ/mol (42%), which missed. In that order CCSD(T), which lacks that Ti case, is off by 6%, 16%, elevenfold, eightfold and 21%. Four more cases have no calculated rate. Nearly all the rates are of silanes and germanes, and none is of Mo, W, Ru, Rh or Ir, nor of an exchange between centres, a silylation, an addition to an oxo or a transfer of O.", "In 47 random cases with a rate, most of them small, a separate search from other random starts gave one over ten times higher in 1 (2%), by 300,000 times, and over ten times lower in 2.", "DFT refines only the potential's lowest saddle for a stage, unless that fails. "], "molecules": {"Ru(C2H5)Cp(CO)2": {"spin": "singlet", "reacting_bonds": ["Ru–C 2.25 Å, order 0.38; summed over that group's 5 donor atoms, 1.82"], "charges_e": ["Ru +0.33"], "dipole_D": 2.94, "symmetry_number": 1}, "SiH4": {"spin": "singlet", "reacting_bonds": ["H–Si 1.48 Å, order 0.96"], "dipole_D": 0.0, "symmetry_number": 12}, "Ru(C2H5)(SiH3)(CO)2": {"repeated": "So it was repeated in ωB97X-V, which gave any structure and vibrations here. ", "spin": "singlet", "reacting_bonds": ["Ru–Si 2.32 Å, order 1.02"], "charges_e": ["Ru +0.24"], "dipole_D": 3.49, "symmetry_number": 1}, "CpH": {"spin": "singlet", "reacting_bonds": ["H–C 1.11 Å, order 0.92"], "dipole_D": 0.49, "symmetry_number": 2}}, "reaction_enthalpy_at_298_K_kJ_mol": {"ωB97M-V": 140.5, "PW6B95-D3(BJ)": 135.5, "PBE0-D3(BJ)": 127.2, "r²SCAN-D4": 129.4, "range": "13.3 kJ/mol, 10% of their mean size", "signs": "agree"}, "of_which_zero_point_kJ_mol": 0.0, "reaction_entropy_at_298_K_J_mol_K": 45.9, "ωB97M-V_reaction_free_energy_at_1_bar_kJ_mol": {"100 °C": 123.3, "200 °C": 118.5, "300 °C": 113.8, "400 °C": 109.0}, "paths": [{"whole_spin": "singlet", "tries": 144, "path": "The lowest found. A lower one may exist.", "stages": [{"saddle_between": "the reactants' complex and the products' complex, by descents on the potential, whose saddle is like this one", "imaginary_mode_cm-1": "975i", "enthalpy_over_the_free_reactants_at_298_K_kJ_mol": {"ωB97M-V": 182.4, "PW6B95-D3(BJ)": 178.6, "PBE0-D3(BJ)": 163.5, "r²SCAN-D4": 165.7, "range": "18.9 kJ/mol, 11% of their mean size", "signs": "agree"}, "of_which_zero_point_kJ_mol": 1.1, "entropy_at_298_K_J_mol_K": -153.2, "parting": ["Ru–C 2.19 Å, order 0.53; summed over that group's 5 donor atoms, 1.17", "H–Si 2.08 Å, order 0.18"], "forming": ["Ru–Si 2.43 Å, order 0.72", "H–C 1.56 Å, order 0.34"], "other_bonds_between_the_two": ["Ru–H 1.71 Å, order 0.42"], "charge_on_the_first_reactants_atoms_e": 0.11, "structure_Å": "Ru 0.00 0.00 0.00; C 2.13 0.15 -0.19; H 2.48 -0.25 -1.15; H 2.44 1.20 -0.18; C 2.82 -0.59 0.95; H 2.51 -0.21 1.94; H 2.59 -1.67 0.93; H 3.92 -0.48 0.89; C -0.74 -2.98 0.92; H -0.20 -3.93 0.87; C -0.28 -1.81 1.65; H 0.51 -1.82 2.41; C -1.29 -0.82 1.56; H -1.53 -0.04 2.28; C -2.18 -1.26 0.48; H -3.11 -0.76 0.23; C -1.92 -2.69 0.28; H -2.46 -3.33 -0.41; C -0.10 1.15 -1.46; O -0.20 1.85 -2.35; C 0.27 1.51 1.21; O 0.49 2.41 1.88; Si 0.51 -1.72 -1.65; H -1.19 -1.01 -0.70; H 1.06 -1.05 -2.87; H -0.57 -2.60 -2.16; H 1.58 -2.61 -1.13"}], "lowest_complexes_found": [{"what": "the products' complex", "enthalpy_over_the_free_reactants_at_298_K_kJ_mol": {"ωB97M-V": 48.6, "PW6B95-D3(BJ)": 53.5, "PBE0-D3(BJ)": 41.9, "r²SCAN-D4": 55.5, "range": "13.6 kJ/mol, 27% of their mean size", "signs": "agree"}, "entropy_at_298_K_J_mol_K": -164.0, "parting": ["Ru–C 2.17 Å, order 0.47; summed over that group's 5 donor atoms, 2.00", "H–Si 5.40 Å, order 0.00"], "forming": ["Ru–Si 2.40 Å, order 0.74", "H–C 1.10 Å, order 0.96"], "other_bonds_between_the_two": ["C–Si 2.68 Å, order 0.15", "C–Si 2.83 Å, order 0.13"], "charge_on_the_first_reactants_atoms_e": 0.09}]}], "rates": {"°C": [100, 200, 300, 400], "log10_rate_constant_cm3_per_molecule_and_s": {"ωB97M-V": [-39.7, -34.2, -30.5, -27.9], "PW6B95-D3(BJ)": [-39.1, -33.8, -30.2, -27.6], "PBE0-D3(BJ)": [-37.0, -32.1, -28.8, -26.5], "r²SCAN-D4": [-37.3, -32.3, -29.0, -26.6], "range": [2.7, 2.1, 1.7, 1.4]}, "ωB97M-V_log10_chance_per_collision": [-30.3, -24.8, -21.2, -18.7], "ωB97M-V_limited_at_300_°C_by": "a saddle", "ωB97M-V_tunnelling_factor_at_the_highest_saddle": [1.9, 1.5, 1.3, 1.2]}, "run_times": ["search over shapes, conformers and spins, with the learned potential OrbMol-v2, 4 runs (5 to 22 atoms): 13 to 219 s each on 4 vCPUs (AMD EPYC, Intel Xeon).", "ωB97X-D3(BJ) relaxations and vibrations, and single points in four functionals, in PySCF, 2 runs (16 to 22 atoms): 2,054 to 4,046 s each on 8 vCPUs (AMD EPYC).", "ωB97X-D3(BJ) relaxations and vibrations, and single points in four functionals, in PySCF, 2 runs (5 to 11 atoms): 24 to 154 s each on 4 vCPUs (AMD EPYC).", "search for a reaction's path, with the learned potential OrbMol-v2, 2 runs (27 atoms): 1,382 to 1,666 s each on 16 vCPUs (AMD EPYC).", "ωB97X-D3(BJ) saddle search and vibrations, and single points in four functionals, in PySCF (27 atoms): 2,679 s on 16 vCPUs (AMD EPYC).", "ωB97X-D3(BJ) relaxation of a complex, its vibrations, and single points in four functionals, in PySCF (27 atoms): 3,968 s on 16 vCPUs (AMD EPYC).", "ωB97X-V relaxations and vibrations, and single points in four functionals, in PySCF (16 atoms): 1,124 s on 32 vCPUs (AMD EPYC)."]}